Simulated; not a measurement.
{"title": "Cl dissolved in Nb₄N₃, between its sites and at its vacancies", "series": ["Cl in conducting nitrides, at vacancies", "Cl in conducting nitrides, between the sites", "Light impurities in Nb₄N₃, at N vacancies", "Light impurities in Nb₄N₃, at Nb vacancies", "Light impurities in Nb₄N₃, between the sites"], "method": "Plane-wave PAW DFT in VASP 6.6.1, in a neutral periodic cell of the ideal crystal, of fixed size, with no spin–orbit coupling. The supercells have no spin, though PBEsol tested the guest's main structures for a moment. The learned potentials PET-OMat-S 1.0 and PET-MAD-S 1.6 proposed structures and shaped the optimiser's steps, and give none of the values. r²SCAN relaxed them with quicker settings: a coarse 2×2×2 k-mesh, a smearing of 0.2 eV, a cutoff of 400 eV, and softer PAW datasets, some with fewer semicore shells. Those also gave the guest's force constants, by central differences with the host held still. Its final energies are single points at 500 eV, with the recommended or harder datasets, on a 5×5×5 mesh in the coarse mesh's density (Harris's energy), extrapolated from a smearing of 0.1 eV to none. For those each structure was given any symmetry that it had within 0.1 Å, and stretched to those datasets' lattice, which was relaxed at 800 eV. r²SCAN+rVV10, PBEsol and RPBE gave single points at those structures on the coarse mesh, stretched to each one's own lattice (for r²SCAN+rVV10 only to first order, by the pressure), and take r²SCAN's correction for the mesh and its force constants. Each relaxed its own gases and elements.", "search": "Each potential relaxed the guest from starts all over the crystal and within 2.8 Å of each vacancy, and shook the lowest forms. Forms with a neighbour of another element in the vacancy, and the guest at that neighbour's site, were also sought. r²SCAN screened the unlike low ones by single points, and relaxed the likeliest. A lower form can be missed, and the guest meets no other defect or guest. Twenty random cases were searched again, harder and from another seed but with the same potentials. They gave no lower interstitial, and one trap that was 0.04 eV lower. ", "definitions": "A solution energy is that of putting one guest atom in the crystal, in the lowest form found, and is positive where that costs energy. It's static unless it has the zero-point energies, of the guest and the gas alone. At a vacancy the guest may take the empty site or lie beside it, and the removed atom joins its own pure element (N₂ gas; body-centred cubic Nb), so those energies are lower in a crystal that is poor in that element, and the sites are not for one equilibrium. A binding energy is that gained when an interstitial guest meets a vacancy that is already there. A solubility is the guests per host atom in equilibrium with 1 bar of each named gas, for an ideal gas and guests that don't meet. Above about −2 it only says how far the guest's activity must fall for the solution to be dilute, and any compound that the guest forms with the host would cap it. Values at a temperature count the guest's own harmonic vibrations and its equivalent places, but not the host's vibrations, expansion, melting or changes of phase, which can be worth a decade or two. A relaxation volume is the defect's swelling of the crystal at a fixed shape: the rise in the cell's pressure times its volume, over the bulk modulus for an even scaling of the perfect crystal. A free crystal's can differ much where the crystal is anisotropic or its atoms shift under pressure, and a small one even in sign. The strain energy is roughly what the even swelling would release, and hasn't been taken off.", "known_errors": "We found no sound measurement for this sort of guest and host, so these values are unchecked. In tests, a still finer mesh moved solution and binding energies by up to 0.07 eV (6%) in eight cases, harder datasets at 600 eV by up to 0.04 eV (1%) in six, and a self-consistent density moved five solution energies by up to 0.03 eV (1%). Seventeen metals' vacancies were within 3% of a second program's. The fine mesh's own correction can be 0.6 eV (20 to 60%), so the other methods, which borrow it, aren't wholly independent. The cell's size wasn't tested. Relaxation volumes come from the coarse mesh, and were up to 12% off for five interstitials, and probably about 20% for copper's vacancy, though one doubtful test gave 50%.", "host": {"name": "Nb₄N₃", "structure": "Nb₄N₃ type, which is rock salt with ordered vacancies on a quarter of the nitrogen sites", "space_group": "I4/mmm (139)", "r²SCAN lattice constants, Å": [4.394, 4.394, 8.611], "r²SCAN bulk modulus, under a uniform stretch with no relaxation, GPa": 301, "supercell": "112 sites, about 12 Å or more from their images", "formation energy, eV per atom": {"r²SCAN": -1.14, "r²SCAN+rVV10": -1.21, "PBEsol": -1.19, "RPBE": -0.85}, "r²SCAN mean Bader charges, e": {"Nb": 1.34, "N": -1.79}}, "forms": {"as an interstitial": {"solution energy, eV": {"from Cl₂ gas": {"static": {"r²SCAN": 2.5, "r²SCAN+rVV10": 2.34, "PBEsol": 2.51, "RPBE": 3.09}, "with zero-point energies": {"r²SCAN": 2.54, "r²SCAN+rVV10": 2.37, "PBEsol": 2.55, "RPBE": 3.12}}, "from HCl, leaving H₂": {"static": {"r²SCAN": 3.47, "r²SCAN+rVV10": 3.3, "PBEsol": 3.45, "RPBE": 4.0}, "with zero-point energies": {"r²SCAN": 3.48, "r²SCAN+rVV10": 3.31, "PBEsol": 3.46, "RPBE": 4.0}}}, "agreement": "r²SCAN, r²SCAN+rVV10, PBEsol and RPBE put the static solution energy from Cl₂ gas from 2.34 to 3.09 eV, a spread of 30% of r²SCAN's value.", "log₁₀ of the solubility in this form": {"under Cl₂": {"100 °C": {"r²SCAN": -39.8, "r²SCAN+rVV10": -37.6, "PBEsol": -40.0, "RPBE": -47.7}, "400 °C": {"r²SCAN": -24.5, "r²SCAN+rVV10": -23.3, "PBEsol": -24.6, "RPBE": -29.0}, "800 °C": {"r²SCAN": -17.4, "r²SCAN+rVV10": -16.6, "PBEsol": -17.5, "RPBE": -20.2}}, "under HCl and H₂": {"100 °C": {"r²SCAN": -53.1, "r²SCAN+rVV10": -50.8, "PBEsol": -52.8, "RPBE": -60.2}, "400 °C": {"r²SCAN": -32.1, "r²SCAN+rVV10": -30.8, "PBEsol": -31.9, "RPBE": -36.0}, "800 °C": {"r²SCAN": -22.3, "r²SCAN+rVV10": -21.5, "PBEsol": -22.2, "RPBE": -24.8}}}, "r²SCAN's lowest form": {"form": "The guest lies 2.07 Å from the nearest site, which is one of Nb.", "guest's nearest atoms' distances, Å": {"Nb": [2.51, 2.51, 2.55, 2.55, 2.55, 2.55], "N": [3.05, 3.05, 3.05, 3.05, 3.05, 3.05, 3.05, 3.05, 3.12, 3.12, 3.12, 3.12]}, "guest's Bader charge, e": -0.8, "guest's Bader volume, Å³": 15.3, "quanta of the guest's vibrations, meV": [35, 35, 40], "relaxation volume, Å³": 13.9, "strain energy of the fixed cell, eV": 0.13, "atoms around the guest (x y z from it, Å)": "Nb 0.00 0.00 2.51; Nb 0.00 0.00 -2.51; Nb 2.55 0.00 0.00; Nb 0.00 -2.55 0.00; Nb 0.00 2.55 0.00; Nb -2.55 0.00 0.00; N 2.18 0.00 -2.14; N 0.00 2.18 2.14; N 0.00 -2.18 -2.14; N -2.18 0.00 2.14; N 2.18 0.00 2.14; N 0.00 -2.18 2.14; N 0.00 2.18 -2.14; N -2.18 0.00 -2.14; N 2.21 2.21 0.00; N -2.21 -2.21 0.00; N 2.21 -2.21 0.00; N -2.21 2.21 0.00"}}, "at the N vacancy": {"site": "N has 2 kinds of site, and its lowest vacancy found is on the Wyckoff site 4d alone, and on the site 2a with the guest, so the binding energy includes that move.", "lone vacancy's formation energy, eV": {"r²SCAN": 2.46, "r²SCAN+rVV10": 2.64, "PBEsol": 2.58, "RPBE": 1.76}, "solution energy, with the making of the vacancy, eV": {"from Cl₂ gas": {"static": {"r²SCAN": 4.13, "r²SCAN+rVV10": 4.13, "PBEsol": 4.19, "RPBE": 4.02}, "with zero-point energies": {"r²SCAN": 4.17, "r²SCAN+rVV10": 4.17, "PBEsol": 4.23, "RPBE": 4.07}}, "from HCl, leaving H₂": {"static": {"r²SCAN": 5.11, "r²SCAN+rVV10": 5.09, "PBEsol": 5.12, "RPBE": 4.93}, "with zero-point energies": {"r²SCAN": 5.12, "r²SCAN+rVV10": 5.1, "PBEsol": 5.13, "RPBE": 4.95}}}, "binding energy, eV": {"static": {"r²SCAN": 0.83, "r²SCAN+rVV10": 0.85, "PBEsol": 0.91, "RPBE": 0.83}, "with zero-point energies": {"r²SCAN": 0.83, "r²SCAN+rVV10": 0.84, "PBEsol": 0.91, "RPBE": 0.82}}, "agreement": "r²SCAN, r²SCAN+rVV10, PBEsol and RPBE put the static binding energy from 0.83 to 0.91 eV, a spread of 10% of r²SCAN's value.", "log₁₀ of the vacancies per host atom that would trap half of the guests": {"100 °C": {"r²SCAN": -11.7, "r²SCAN+rVV10": -11.9, "PBEsol": -12.8, "RPBE": -11.6}, "400 °C": {"r²SCAN": -6.7, "r²SCAN+rVV10": -6.8, "PBEsol": -7.3, "RPBE": -6.6}, "800 °C": {"r²SCAN": -4.4, "r²SCAN+rVV10": -4.4, "PBEsol": -4.7, "RPBE": -4.3}}, "in r²SCAN": {"form": "The guest is on a site of N, 0.0 Å from its centre.", "guest's nearest atoms' distances, Å": {"Nb": [2.46, 2.46, 2.46, 2.46, 2.55, 2.55], "N": [3.07, 3.07, 3.07, 3.07, 3.07, 3.07, 3.07, 3.07]}, "guest's Bader charge, e": -0.96, "guest's Bader volume, Å³": 15.2, "quanta of the guest's vibrations, meV": [34, 42, 42], "relaxation volume, Å³": 11.6, "strain energy of the fixed cell, eV": 0.09, "atoms around the guest (x y z from it, Å)": "Nb 0.00 -2.46 0.00; Nb 2.46 0.00 0.00; Nb -2.46 0.00 0.00; Nb 0.00 2.46 0.00; Nb 0.00 0.00 2.55; Nb 0.00 0.00 -2.55; N 0.00 2.19 2.15; N 0.00 -2.19 -2.15; N -2.19 0.00 2.15; N 2.19 0.00 -2.15; N 2.19 0.00 2.15; N 0.00 -2.19 2.15; N -2.19 0.00 -2.15; N 0.00 2.19 -2.15"}}, "at the Nb vacancy": {"site": "Nb has 2 kinds of site, and its lowest vacancy found is on the Wyckoff site 4e with or without the guest.", "lone vacancy's formation energy, eV": {"r²SCAN": 1.65, "r²SCAN+rVV10": 1.87, "PBEsol": 2.04, "RPBE": 1.31}, "solution energy, with the making of the vacancy, eV": {"from Cl₂ gas": {"static": {"r²SCAN": 1.37, "r²SCAN+rVV10": 1.36, "PBEsol": 1.87, "RPBE": 1.81}, "with zero-point energies": {"r²SCAN": 1.41, "r²SCAN+rVV10": 1.4, "PBEsol": 1.91, "RPBE": 1.85}}, "from HCl, leaving H₂": {"static": {"r²SCAN": 2.35, "r²SCAN+rVV10": 2.33, "PBEsol": 2.81, "RPBE": 2.72}, "with zero-point energies": {"r²SCAN": 2.35, "r²SCAN+rVV10": 2.33, "PBEsol": 2.81, "RPBE": 2.73}}}, "binding energy, eV": {"static": {"r²SCAN": 2.77, "r²SCAN+rVV10": 2.84, "PBEsol": 2.67, "RPBE": 2.58}, "with zero-point energies": {"r²SCAN": 2.78, "r²SCAN+rVV10": 2.85, "PBEsol": 2.68, "RPBE": 2.58}}, "agreement": "r²SCAN, r²SCAN+rVV10, PBEsol and RPBE put the static binding energy from 2.58 to 2.84 eV, a spread of 9% of r²SCAN's value.", "log₁₀ of the vacancies per host atom that would trap half of the guests": {"100 °C": {"r²SCAN": -38.5, "r²SCAN+rVV10": -39.4, "PBEsol": -37.1, "RPBE": -35.9}, "400 °C": {"r²SCAN": -21.8, "r²SCAN+rVV10": -22.3, "PBEsol": -21.0, "RPBE": -20.3}, "800 °C": {"r²SCAN": -14.0, "r²SCAN+rVV10": -14.3, "PBEsol": -13.6, "RPBE": -13.1}}, "in r²SCAN": {"form": "The guest lies 1.71 Å from the nearest site, which is one of Nb. Site with no atom of its own within 0.7 Å: Nb (1.7 Å from the guest).", "guest's nearest atoms' distances, Å": {"Nb": [2.52, 2.52, 2.52, 2.52, 2.74], "N": [2.91, 2.91, 2.91, 2.91, 3.15, 3.15, 3.15, 3.15]}, "guest's Bader charge, e": -0.75, "guest's Bader volume, Å³": 16.9, "quanta of the guest's vibrations, meV": [21, 40, 40], "relaxation volume, Å³": 6.3, "strain energy of the fixed cell, eV": 0.03, "atoms around the guest (x y z from it, Å)": "Nb 0.00 -2.50 -0.30; Nb 2.50 0.00 -0.30; Nb -2.50 0.00 -0.30; Nb 0.00 2.50 -0.30; Nb 0.00 0.00 -2.74; N 0.00 2.27 1.82; N -2.27 0.00 1.82; N 2.27 0.00 1.82; N 0.00 -2.27 1.82; N -2.21 -2.21 -0.37; N 2.21 2.21 -0.37; N 2.21 -2.21 -0.37; N -2.21 2.21 -0.37; N 0.00 -2.19 -2.47; N 2.19 0.00 -2.47; N -2.19 0.00 -2.47; N 0.00 2.19 -2.47"}}}, "run_times": ["a perfect crystal, relaxed in r²SCAN in VASP, 3 runs (1 to 7 atoms): 56 to 2,608 s each on 32 vCPUs (AMD EPYC, Intel Xeon).", "a perfect crystal, relaxed in PBEsol in VASP, 2 runs (1 to 7 atoms): 43 to 1,751 s each on 32 vCPUs (AMD EPYC).", "a perfect crystal, relaxed in RPBE in VASP, 2 runs (1 to 7 atoms): 41 to 1,654 s each on 32 vCPUs (AMD EPYC, Intel Xeon).", "a perfect crystal, relaxed in r²SCAN+rVV10 in VASP, 2 runs (1 to 7 atoms): 102 to 1,977 s each on 32 vCPUs (AMD EPYC).", "a reference gas, relaxed in r²SCAN in VASP, with its vibrations, 4 runs (2 atoms): 197 to 351 s each on 16 vCPUs (AMD EPYC).", "a reference gas, relaxed in PBEsol in VASP, with its vibrations, 4 runs (2 atoms): 118 to 195 s each on 16 vCPUs (AMD EPYC).", "a reference gas, relaxed in RPBE in VASP, with its vibrations, 4 runs (2 atoms): 90 to 185 s each on 16 vCPUs (AMD EPYC).", "a reference gas, relaxed in r²SCAN+rVV10 in VASP, with its vibrations, 4 runs (2 atoms): 550 to 1,448 s each on 16 vCPUs (AMD EPYC).", "single points in r²SCAN and r²SCAN+rVV10 in VASP, with Bader charges by critic2, and r²SCAN's levels on the fine mesh, 8 runs (111 to 113 atoms): 3,061 to 13,905 s each on 32 vCPUs (AMD EPYC, Intel Xeon).", "a PBEsol single point in VASP, on the coarse mesh, 8 runs (111 to 113 atoms): 922 to 1,161 s each on 16 vCPUs (AMD EPYC, Intel Xeon).", "a RPBE single point in VASP, on the coarse mesh, 8 runs (111 to 113 atoms): 951 to 1,631 s each on 16 vCPUs (AMD EPYC, Intel Xeon).", "a search for forms and paths with the learned potential PET-OMat-S 1.0, which only proposes structures (113 atoms): 1,518 s on 8 vCPUs (AMD EPYC).", "a search for forms and paths with the learned potential PET-MAD-S 1.6, which only proposes structures (113 atoms): 1,873 s on 8 vCPUs (AMD EPYC).", "the choice of the next runs, with any further paths from the learned potential PET-OMat-S 1.0, 8 runs: 2 to 340 s each on 4 vCPUs (AMD EPYC, Intel Xeon).", "a r²SCAN single point in VASP, to screen a proposed structure, 92 runs (111 to 113 atoms): 628 to 1,527 s each on 16 vCPUs (AMD EPYC, Intel Xeon).", "a r²SCAN relaxation in VASP, with the guest's force constants, 3 runs (112 to 113 atoms): 2,862 to 3,568 s each on 32 vCPUs (AMD EPYC, Intel Xeon).", "a r²SCAN search for a saddle in VASP, with the guest's force constants and a descent to its ends, 5 runs (113 atoms): 10,283 to 16,596 s each on 32 vCPUs (AMD EPYC, Intel Xeon).", "PBEsol single points in VASP, with and without spin, 4 runs (112 to 113 atoms): 2,187 to 4,429 s each on 16 vCPUs (AMD EPYC).", "a search for single sites' forms with the learned potential PET-MAD-S 1.6, which only proposes structures, 2 runs (111 atoms): 788 to 935 s each on 4 vCPUs (AMD EPYC).", "a search for single sites' forms with the learned potential PET-OMat-S 1.0, which only proposes structures, 2 runs (111 atoms): 442 to 604 s each on 4 vCPUs (AMD EPYC).", "a r²SCAN relaxation in VASP, 4 runs (111 atoms): 1,963 to 5,336 s each on 32 vCPUs (AMD EPYC, Intel Xeon).", "a search for the guest's forms at a vacancy with the learned potential PET-OMat-S 1.0, which only proposes structures, 4 runs (112 atoms): 313 to 355 s each on 8 vCPUs (AMD EPYC).", "a search for the guest's forms at a vacancy with the learned potential PET-MAD-S 1.6, which only proposes structures, 2 runs (112 atoms): 396 to 520 s each on 8 vCPUs (AMD EPYC)."]}